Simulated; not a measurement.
{"material": "C2/m TiO(20-1) on R-3m NaRhO₂(10-14)", "family": "metals on semiconductors and insulators", "design": {"substrate": "NaRhO2", "film": "TiO", "fit": 1}, "method": "One abrupt interface between two stoichiometric slabs in vacuum, at 0 K, with the film strained to the substrate. Indices are on the axes of each space group's standard setting. Each crystal was relaxed beforehand in r²SCAN+rVV10 in VASP. The learned potential PET-MAD ranked its faces and endings, and with D3 chose the arrangement, and but for magnetic metals and some other magnets set the film's thinning and inner displacements and each slab's far face, which DFT holds as they are. r²SCAN+rVV10 in our DFT code (PAW, 480 eV, dipole correction) relaxed up to 6 Å on each side of the interface, and the same atoms of each slab alone, for up to three pairs of endings. The values are those of the pair with the highest work of separation less the cost of its two cuts, which is the potential's less what the bare slabs gain in DFT. Band edges are those of the unstrained bulk crystals in HSE06, plus any spin–orbit shift from r²SCAN in VASP, lined up by the atoms' potentials in each slab's middle, and followed to the interface along any field there.", "check_against_measurements": {"summary": "The barriers were compared with published measurements on 249 pairs, whatever face was measured and with a pair's two barriers related by its measured gap, and were 0.45 eV off for electrons and 0.53 for holes (root mean square), with the largest misses on wide gaps. Their differences between two substrates under one metal beat predicting none, though for electrons only narrowly without the gaps of over 5 eV, but those between two metals on one substrate didn't: they were 0.44 eV off against 0.38, though 70% of those measured at 0.2 eV or more had the right sign. The works were compared with those of 62 pairs, mostly from liquid drops on ceramics or glass and then raised by 28% (the median by which the solid metals' calculated surface energies exceed their liquids' measured surface tensions), and were 0.76 J/m² too high on average, most of all on nitrides, SiC and diamond, and their differences were worse than predicting none (1.04 against 0.54 J/m²). The dipole is unchecked. Where two metals' barriers were calculated to differ by 0.65 eV or more, the measured difference was typically a third of that, so a ranking of metals is the calculation's, and may not hold in real contacts. The 25 electron barriers that were calculated at 0.6 eV or less, with 1.5 eV or more for holes, were 0.5 eV too low on average. About a fifth of the library was added after this comparison: most of its magnets, ordered alloys and semimetals, every crystal of over 24 atoms, and those with Pr, Nd or a noble gas. Eleven electron barriers with those metals, seven of them Cr's, were then 0.77 eV off, or 0.43 without Cr on BN, which was 2.2 eV too low. Three more were stopped unfinished.", "properties": {"electron barrier": {"bar": "missed, with an error in a change of substrate of 0.63 eV, against a bar of 0.40 and 1.31 for predicting no change", "least_change_taken_as_resolved": "0.65 eV"}, "hole barrier": {"bar": "missed, with an error in a change of substrate of 0.80 eV, against a bar of 0.40 and 1.71 for predicting no change", "least_change_taken_as_resolved": "0.8 eV"}}, "failed": {"a barrier's change between two metals on one substrate": "an error of 0.44 eV, against a bar of 0.40 and 0.38 for predicting no change", "work of separation": "an error in a change of 1.04 J/m², against a bar of 0.45 and 0.54 for predicting no change"}}, "warnings": ["Nothing tests whether the two crystals would react, or whether this interface could be grown. Other faces, endings or oxygen contents can give very different values."], "caution": "Some of these results are doubtful; see the notes after them.", "substrate": {"formula": "NaRhO2", "space_group": "R-3m", "lattice_lengths_A": [3.111, 3.111, 15.156], "face": "(10-14)", "cells_in_the_ending": 1, "outer_planes_before_relaxing": "NaRhO₂, NaRhO₂ at 2.3 Å", "hse06_gap_eV": 3.25, "r2scan_rvv10_gap_without_spin_orbit_coupling_eV": 1.73, "spin_orbit_coupling_included": true, "bare_ionisation_energy_eV": 5.02, "bare_electron_affinity_eV": 1.77}, "film": {"formula": "TiO", "space_group": "C2/m", "lattice_lengths_A": [9.291, 4.128, 5.825], "face": "(20-1)", "cells_in_the_ending": 1, "outer_planes_before_relaxing": "Ti₃O₂, TiO₃ at 2.1 Å, Ti at 2.3 Å", "note": "The lattice lengths are the unstrained crystal's, and the bare levels the strained film's.", "bare_work_function_eV": 2.84}, "fit": "3 cells of TiO(20-1) on 4 of NaRhO₂(10-14), with [1-32] along [4-40-1], in 77.1 Å² and 234 atoms; the film is strained by +0.1% and −0.8% in the plane and +0.1% along its normal", "values": {"electron_barrier_eV": 1.77, "hole_barrier_eV": 1.48, "work_of_separation_J_per_m2": 2.64, "shortest_distance_across_A": 1.84, "interface_dipole_eV": -0.7}, "standard_errors": {}, "definitions": {"electron_barrier_eV": "The substrate's conduction edge less the Fermi level.", "hole_barrier_eV": "The Fermi level less the substrate's valence edge.", "work_of_separation_J_per_m2": "The energy to part the interface into two relaxed slabs, with the film still strained.", "shortest_distance_across_A": "The shortest distance between an atom of the substrate and one of the film.", "interface_dipole_eV": "How far joining raises the film's levels against the substrate's, from where a common vacuum level puts them."}, "search": ["the learned potential PET-MAD, with D3's dispersion, relaxed 32 placings of 2 pairs of endings, and has a work of separation of 2.87 J/m² for this one", "NaRhO₂ ends, before relaxing and in one cell of its face, in NaRhO₂, NaRhO₂ at 2.3 Å", "TiO ends, before relaxing and in one cell of its face, in Ti₃O₂, TiO₃ at 2.1 Å, Ti at 2.3 Å"], "other_endings": ["in the same DFT with TiO ending in TiO₃, Ti at 0.3 Å, Ti₃O₂ at 2.2 Å, which ranks 0.25 J/m² behind: electron barrier 1.62 eV, hole barrier 1.62 eV, dipole −0.87 eV and work of separation 2.37 J/m² (its joined cell's furthest atom, of Ti, moved 0.61 Å)"], "bonding": "shortest distance across 1.84 Å (Ti–O, the film's atom first); contacts within 1.17 times their covalent radii and 0.7 Å of both atoms' shortest: Ti–O 7.8 per nm² at 1.84–2.02 Å, Ti–Rh 7.8 per nm² at 2.22–2.63 Å, O–Na 1.3 per nm² at 2.61 Å, Ti–Na 3.9 per nm² at 3.02–3.30 Å", "structure": {"cell_A": [[6.222, 6.199, 0.0], [-6.222, 6.199, 0.0], [0.0, 0.0, 44.8]], "symbols": "O Na Rh O O Na Rh O O Na Rh O O Na Rh O O Na Rh O O Na Rh O O Na Rh O O Na Rh O O Na Rh O O Na Rh O O Na Rh O O Na Rh O O Na Rh O O Na Rh O O Na Rh O O Na Rh O O Na Rh O O Na Rh O O Na Rh O O Na Rh O O Na Rh O O Na Rh O O Na Rh O O Na Rh O O Na Rh O O Na Rh O O Na Rh O O Na Rh O O Na Rh O O Na Rh O O Na Rh O O Na Rh O O Na Rh O O Na Rh O O Na Rh O O Na Rh O Ti O O O Ti O Ti Ti Ti O Ti O O O Ti O Ti Ti Ti O Ti O O O Ti O Ti Ti Ti O Ti O O O Ti O Ti Ti Ti O Ti O O O Ti O Ti Ti Ti O Ti O O O Ti O Ti Ti Ti O Ti O O O Ti O Ti Ti Ti O Ti O O O Ti O Ti Ti Ti O Ti O O O Ti O Ti Ti Ti O", "substrate_atoms": 144, "positions_from_the_learned_potential_A": [[-1.56, 7.88, 7.2], [3.11, 6.12, 7.16], [-3.12, 9.18, 7.33], [-1.56, 10.56, 7.41], [3.11, 3.2, 9.31], [-1.56, 7.62, 9.47], [-1.56, 10.76, 9.47], [3.11, 5.9, 9.6], [4.67, 4.76, 11.55], [-3.11, 9.22, 11.67], [3.11, 6.12, 11.66], [-1.56, 7.49, 11.78], [-3.11, 6.33, 13.71], [-1.56, 10.79, 13.84], [-1.56, 7.69, 13.84], [-3.11, 9.05, 13.98], [-1.56, 7.89, 15.9], [3.11, 6.15, 16.04], [-3.11, 9.25, 16.04], [-1.56, 10.61, 16.17], [-0.0, 9.46, 18.1], [-1.56, 7.71, 18.23], [-1.56, 10.81, 18.23], [3.11, 5.97, 18.37], [4.67, 4.81, 20.29], [-3.11, 9.27, 20.38], [3.11, 6.16, 20.44], [-1.55, 7.53, 20.54], [-0.01, 6.34, 22.48], [-1.55, 10.75, 22.57], [-1.55, 7.75, 22.6], [-3.11, 9.1, 22.62], [-1.57, 7.91, 24.64], [-3.16, 6.13, 24.72], [-3.24, 9.12, 24.88], [-1.55, 10.62, 25.2], [1.55, 1.68, 7.2], [-0.0, 6.12, 7.16], [-0.01, 2.98, 7.33], [1.55, 4.36, 7.41], [-0.0, 3.2, 9.31], [-4.67, 7.62, 9.47], [1.55, 4.56, 9.47], [-0.0, 5.9, 9.6], [1.55, 4.76, 11.55], [-0.0, 3.03, 11.67], [-0.0, 6.12, 11.66], [-4.67, 7.49, 11.78], [0.0, 0.13, 13.71], [1.56, 4.59, 13.84], [-4.67, 7.69, 13.84], [0.0, 2.85, 13.98], [1.56, 1.7, 15.9], [0.0, 6.15, 16.04], [0.0, 3.05, 16.04], [1.56, 4.41, 16.17], [3.11, 3.26, 18.1], [-4.67, 7.71, 18.23], [1.56, 4.62, 18.23], [0.0, 5.97, 18.37], [1.56, 4.81, 20.29], [0.01, 3.07, 20.41], [-0.0, 6.17, 20.43], [-4.67, 7.5, 20.57], [-3.1, 6.36, 22.49], [1.51, 4.56, 22.6], [-4.64, 7.78, 22.65], [-0.01, 2.85, 22.71], [1.02, 1.19, 25.9], [-0.11, 12.22, 24.61], [-0.09, 2.91, 25.08], [1.38, 4.31, 25.22], [1.55, 7.88, 7.2], [-0.0, 12.32, 7.16], [-0.01, 9.18, 7.33], [1.55, 10.56, 7.41], [-0.0, 9.4, 9.31], [1.55, 7.62, 9.47], [1.55, 10.76, 9.47], [-0.0, 12.1, 9.6], [-4.67, 4.76, 11.55], [-0.0, 9.22, 11.67], [-0.0, 12.32, 11.66], [1.56, 7.49, 11.78], [-0.0, 6.33, 13.71], [1.56, 10.79, 13.84], [1.56, 7.69, 13.84], [0.0, 9.05, 13.98], [1.56, 7.89, 15.9], [0.0, 12.35, 16.04], [0.0, 9.25, 16.04], [1.56, 10.61, 16.17], [-3.11, 3.26, 18.1], [1.56, 7.71, 18.23], [1.56, 10.81, 18.23], [0.0, 12.17, 18.37], [-4.67, 4.81, 20.29], [-0.0, 9.27, 20.4], [0.0, 12.36, 20.43], [1.56, 7.53, 20.63], [3.1, 6.31, 22.51], [1.58, 10.77, 22.58], [1.54, 7.7, 22.64], [0.03, 9.08, 22.68], [1.48, 7.87, 24.95], [-0.06, 6.11, 24.67], [-0.03, 9.23, 25.06], [1.61, 10.59, 25.33], [-1.56, 1.68, 7.2], [-3.11, 6.12, 7.16], [3.1, 9.18, 7.33], [-1.56, 4.36, 7.41], [-3.11, 3.2, 9.31], [4.66, 7.62, 9.47], [-1.56, 4.56, 9.47], [-3.11, 5.9, 9.6], [-1.56, 4.76, 11.55], [3.11, 9.22, 11.67], [-3.11, 6.12, 11.66], [4.67, 7.49, 11.78], [3.11, 6.33, 13.71], [-1.56, 4.59, 13.84], [4.67, 7.69, 13.84], [3.11, 9.05, 13.98], [-1.56, 1.7, 15.9], [-3.11, 6.15, 16.04], [3.11, 9.25, 16.04], [-1.56, 4.41, 16.17], [-0.0, 3.26, 18.1], [4.67, 7.71, 18.23], [-1.56, 4.62, 18.23], [-3.11, 5.97, 18.37], [-1.55, 4.81, 20.28], [3.11, 9.27, 20.39], [-3.11, 6.17, 20.43], [4.67, 7.53, 20.63], [0.02, 0.14, 22.49], [-1.56, 4.57, 22.56], [4.66, 7.7, 22.63], [3.1, 9.04, 22.64], [4.58, 7.79, 24.93], [3.01, 6.06, 24.7], [3.12, 9.26, 24.9], [-1.53, 4.37, 24.81], [0.41, 10.23, 37.53], [2.49, 6.11, 37.63], [-1.5, 10.24, 37.6], [-5.57, 6.11, 37.64], [2.77, 4.05, 37.49], [0.55, 10.24, 35.56], [-1.58, 10.24, 35.55], [2.67, 6.1, 35.56], [-5.62, 6.11, 35.55], [4.74, 6.11, 35.47], [2.56, 4.05, 33.59], [-1.54, 10.24, 33.47], [-5.65, 6.1, 33.47], [2.67, 6.12, 33.47], [4.79, 6.11, 33.36], [2.62, 4.05, 31.48], [-5.7, 6.11, 31.42], [-1.5, 10.23, 31.4], [2.68, 6.11, 31.45], [0.58, 10.24, 31.34], [4.71, 6.13, 29.44], [-5.63, 6.11, 29.36], [2.64, 6.11, 29.51], [-1.43, 10.26, 29.31], [0.58, 6.11, 29.28], [4.81, 6.17, 27.31], [2.76, 6.09, 27.67], [0.64, 8.01, 27.09], [-1.52, 10.16, 27.02], [2.69, 4.14, 27.44], [0.41, 6.1, 37.53], [-3.74, 8.17, 37.63], [-1.5, 6.11, 37.6], [0.65, 8.17, 37.64], [-3.45, 6.12, 37.49], [0.55, 6.11, 35.56], [-1.58, 6.11, 35.55], [-3.55, 8.17, 35.56], [0.6, 8.17, 35.55], [-1.48, 8.18, 35.47], [-3.66, 6.12, 33.59], [-1.54, 6.11, 33.47], [0.57, 8.17, 33.47], [-3.55, 8.18, 33.47], [-1.43, 8.18, 33.36], [-3.6, 6.11, 31.48], [0.51, 8.17, 31.42], [-1.52, 6.11, 31.43], [-3.54, 8.19, 31.39], [0.57, 6.11, 31.4], [-1.63, 8.21, 29.45], [0.5, 8.14, 29.28], [-3.58, 8.21, 29.34], [-1.54, 6.1, 29.41], [0.68, 2.04, 29.24], [-1.6, 8.13, 27.38], [-3.72, 8.23, 26.99], [0.65, 4.22, 27.08], [-1.55, 6.08, 27.48], [-3.52, 6.08, 27.23], [0.41, 1.97, 37.53], [-3.74, 4.04, 37.63], [-1.5, 1.97, 37.6], [0.65, 4.04, 37.64], [2.77, 8.18, 37.49], [0.55, 1.98, 35.56], [-1.58, 1.98, 35.55], [-3.55, 4.04, 35.56], [0.6, 4.04, 35.55], [-1.48, 4.05, 35.47], [2.56, 8.18, 33.59], [-1.54, 1.98, 33.47], [0.57, 4.03, 33.47], [-3.55, 4.05, 33.47], [-1.43, 4.04, 33.36], [2.62, 8.17, 31.48], [0.52, 4.05, 31.43], [-1.5, 1.99, 31.41], [-3.55, 4.03, 31.39], [0.59, 1.98, 31.36], [-1.62, 3.99, 29.49], [0.51, 4.07, 29.3], [-3.59, 4.01, 29.33], [-1.43, 1.97, 29.34], [0.67, 10.16, 29.21], [-1.59, 4.05, 27.44], [-3.71, 4.01, 27.07], [-5.58, 6.22, 27.38], [-1.59, 2.09, 26.89], [2.64, 8.06, 27.39]], "relaxed_positions_A": [[-1.56, 7.88, 7.2], [3.11, 6.12, 7.16], [-3.12, 9.18, 7.33], [-1.56, 10.56, 7.41], [3.11, 3.2, 9.31], [-1.56, 7.62, 9.47], [-1.56, 10.76, 9.47], [3.11, 5.9, 9.6], [4.67, 4.76, 11.55], [-3.11, 9.22, 11.67], [3.11, 6.12, 11.66], [-1.56, 7.49, 11.78], [-3.11, 6.33, 13.71], [-1.56, 10.79, 13.84], [-1.56, 7.69, 13.84], [-3.11, 9.05, 13.98], [-1.56, 7.89, 15.9], [3.11, 6.15, 16.04], [-3.11, 9.25, 16.04], [-1.56, 10.61, 16.17], [0.0, 9.46, 18.1], [-1.56, 7.71, 18.23], [-1.56, 10.81, 18.23], [3.11, 5.97, 18.37], [4.68, 4.81, 20.29], [-3.1, 9.25, 20.38], [3.12, 6.15, 20.44], [-1.54, 7.52, 20.56], [0.01, 6.34, 22.48], [-1.52, 10.74, 22.59], [-1.51, 7.74, 22.61], [-3.07, 9.09, 22.62], [-1.52, 7.89, 24.65], [-3.14, 6.14, 24.72], [-3.24, 9.08, 24.9], [-1.44, 10.63, 25.34], [1.55, 1.68, 7.2], [-0.0, 6.12, 7.16], [-0.01, 2.98, 7.33], [1.55, 4.36, 7.41], [-0.0, 3.2, 9.31], [-4.67, 7.62, 9.47], [1.55, 4.56, 9.47], [-0.0, 5.9, 9.6], [1.55, 4.76, 11.55], [-0.0, 3.03, 11.67], [-0.0, 6.12, 11.66], [-4.67, 7.49, 11.78], [0.0, 0.13, 13.71], [1.56, 4.59, 13.84], [-4.67, 7.69, 13.84], [0.0, 2.85, 13.98], [1.56, 1.7, 15.9], [0.0, 6.15, 16.04], [0.0, 3.05, 16.04], [1.56, 4.41, 16.17], [3.11, 3.26, 18.1], [-4.67, 7.71, 18.23], [1.56, 4.62, 18.23], [0.0, 5.97, 18.37], [1.57, 4.81, 20.29], [0.02, 3.06, 20.44], [0.01, 6.17, 20.43], [-4.67, 7.5, 20.58], [-3.07, 6.37, 22.48], [1.52, 4.53, 22.61], [-4.6, 7.77, 22.68], [0.01, 2.82, 22.77], [0.96, 1.23, 26.01], [-0.04, 12.23, 24.64], [-0.12, 2.94, 25.15], [1.32, 4.32, 25.28], [1.55, 7.88, 7.2], [-0.0, 12.32, 7.16], [-0.01, 9.18, 7.33], [1.55, 10.56, 7.41], [-0.0, 9.4, 9.31], [1.55, 7.62, 9.47], [1.55, 10.76, 9.47], [-0.0, 12.1, 9.6], [-4.67, 4.76, 11.55], [-0.0, 9.22, 11.67], [-0.0, 12.32, 11.66], [1.56, 7.49, 11.78], [0.0, 6.33, 13.71], [1.56, 10.79, 13.84], [1.56, 7.69, 13.84], [0.0, 9.05, 13.98], [1.56, 7.89, 15.9], [0.0, 12.35, 16.04], [0.0, 9.25, 16.04], [1.56, 10.61, 16.17], [-3.11, 3.26, 18.1], [1.56, 7.71, 18.23], [1.56, 10.81, 18.23], [0.0, 12.17, 18.37], [-4.66, 4.81, 20.28], [0.01, 9.26, 20.42], [0.02, 12.36, 20.45], [1.57, 7.51, 20.61], [3.12, 6.29, 22.51], [1.61, 10.76, 22.59], [1.57, 7.7, 22.66], [0.05, 9.07, 22.72], [1.57, 7.87, 24.79], [-0.04, 6.15, 24.68], [0.04, 9.19, 25.12], [1.63, 10.59, 25.36], [-1.56, 1.68, 7.2], [-3.11, 6.12, 7.16], [3.1, 9.18, 7.33], [-1.56, 4.36, 7.41], [-3.11, 3.2, 9.31], [4.66, 7.62, 9.47], [-1.56, 4.56, 9.47], [-3.11, 5.9, 9.6], [-1.56, 4.76, 11.55], [3.11, 9.22, 11.67], [-3.11, 6.12, 11.66], [4.67, 7.49, 11.78], [3.11, 6.33, 13.71], [-1.56, 4.59, 13.84], [4.67, 7.69, 13.84], [3.11, 9.05, 13.98], [-1.56, 1.7, 15.9], [-3.11, 6.15, 16.04], [3.11, 9.25, 16.04], [-1.56, 4.41, 16.17], [0.0, 3.26, 18.1], [4.67, 7.71, 18.23], [-1.56, 4.62, 18.23], [-3.11, 5.97, 18.37], [-1.54, 4.82, 20.28], [3.12, 9.26, 20.4], [-3.1, 6.17, 20.43], [4.68, 7.51, 20.65], [0.05, 0.12, 22.5], [-1.54, 4.56, 22.59], [4.68, 7.68, 22.65], [3.13, 9.01, 22.67], [4.57, 7.77, 25.0], [3.03, 6.01, 24.72], [3.15, 9.28, 24.93], [-1.52, 4.43, 24.87], [0.28, 10.24, 37.62], [2.36, 6.12, 37.72], [-1.62, 10.25, 37.69], [-5.69, 6.12, 37.73], [2.65, 4.06, 37.59], [0.42, 10.25, 35.65], [-1.7, 10.25, 35.64], [2.55, 6.11, 35.65], [-5.74, 6.12, 35.64], [4.61, 6.12, 35.56], [2.44, 4.06, 33.68], [-1.67, 10.25, 33.56], [-5.78, 6.11, 33.57], [2.55, 6.12, 33.57], [4.67, 6.12, 33.45], [2.53, 4.06, 31.58], [-5.81, 6.13, 31.53], [-1.59, 10.25, 31.5], [2.61, 6.13, 31.55], [0.48, 10.24, 31.43], [4.63, 6.16, 29.58], [-5.73, 6.13, 29.49], [2.59, 6.12, 29.59], [-1.43, 10.27, 29.38], [0.55, 6.09, 29.37], [4.82, 6.23, 27.44], [2.77, 6.11, 27.73], [0.54, 8.0, 27.29], [-1.44, 10.21, 27.13], [2.7, 4.18, 27.45], [0.28, 6.11, 37.62], [-3.86, 8.18, 37.72], [-1.62, 6.12, 37.69], [0.53, 8.18, 37.73], [-3.57, 6.12, 37.59], [0.42, 6.12, 35.65], [-1.7, 6.12, 35.64], [-3.68, 8.18, 35.65], [0.48, 8.18, 35.64], [-1.61, 8.19, 35.56], [-3.79, 6.12, 33.68], [-1.67, 6.12, 33.56], [0.44, 8.18, 33.57], [-3.67, 8.19, 33.57], [-1.55, 8.19, 33.45], [-3.7, 6.12, 31.58], [0.39, 8.18, 31.54], [-1.61, 6.12, 31.52], [-3.61, 8.2, 31.49], [0.49, 6.12, 31.47], [-1.73, 8.22, 29.57], [0.4, 8.14, 29.4], [-3.65, 8.23, 29.43], [-1.56, 6.11, 29.49], [0.67, 2.09, 29.36], [-1.65, 8.14, 27.46], [-3.72, 8.34, 26.93], [0.57, 4.28, 27.13], [-1.65, 6.08, 27.56], [-3.58, 6.1, 27.3], [0.28, 1.98, 37.62], [-3.86, 4.05, 37.72], [-1.62, 1.98, 37.69], [0.53, 4.05, 37.73], [2.65, 8.19, 37.59], [0.42, 1.98, 35.65], [-1.7, 1.99, 35.64], [-3.68, 4.05, 35.65], [0.48, 4.05, 35.64], [-1.61, 4.06, 35.56], [2.44, 8.19, 33.68], [-1.67, 1.99, 33.56], [0.44, 4.04, 33.57], [-3.67, 4.06, 33.57], [-1.55, 4.05, 33.45], [2.51, 8.19, 31.58], [0.41, 4.04, 31.53], [-1.6, 2.0, 31.52], [-3.63, 4.04, 31.48], [0.49, 1.98, 31.46], [-1.73, 4.0, 29.6], [0.4, 4.09, 29.36], [-3.66, 4.02, 29.38], [-1.44, 1.99, 29.42], [0.64, 10.17, 29.31], [-1.65, 4.06, 27.53], [-3.78, 3.99, 27.1], [-5.59, 6.3, 27.5], [-1.65, 2.12, 26.93], [2.56, 8.05, 27.4]], "largest_force_eV_per_A": 0.072}, "notes_on_the_results": {"known_limit": "The crystals have begun to react or mix, which the values include, where atoms have lost at least half of their shortest bonds to their own crystal and are bonded to the other: 1 O of NaRhO₂ (from Rh to Ti). Against measurements of liquid metals on crystals with a gap, this method's works of separation did worse than predicting no change. They are those of ideal, clean faces, and can be many times the measured ones, above all on diamond, SiC and nitrides. Our DFT code often warns that a k-mesh, which is shifted off Γ, lacks the crystal's symmetry. For 107 bulk crystals with that warning, the HSE06 gaps were within 0.1 eV of VASP's. Its effect on the slabs is untested.", "warnings": ["The joined cell has rearranged, moving an atom of O in NaRhO₂ by 1.5 Å, and another search could end elsewhere."]}, "run_times": ["structure search with the learned potential PET-MAD and D3 (234 atoms): 525 s on 16 vCPUs (AMD EPYC).", "r²SCAN+rVV10 potentials and edges of a bulk crystal in our DFT code (4 atoms): 4 s on 16 vCPUs (AMD EPYC).", "HSE06 band edges of a bulk crystal in our DFT code (4 atoms): 7 s on 16 vCPUs (AMD EPYC).", "r²SCAN+rVV10 relaxation of a slab in our DFT code, 5 runs (90 to 234 atoms): 79 to 1,651 s each on 16 vCPUs (AMD EPYC, Intel Xeon).", "r²SCAN+rVV10 single point of a slab in our DFT code, 2 runs (234 atoms): 329 to 338 s each on 60 vCPUs (AMD EPYC).", "r²SCAN+rVV10 single point of a slab in our DFT code, 3 runs (90 to 144 atoms): 57 to 175 s each on 16 vCPUs (AMD EPYC)."]}